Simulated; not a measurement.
{"reaction": "WOF4 + SiCl3 → WOF3 + SiCl3F", "what": "Abstraction in the gas: SiCl3 takes F from W.", "about": "One reaction of two uncharged molecules in the gas. The first is a precursor for atomic layer or chemical vapour deposition, a fragment of one or the product of its earlier exchanges, and the other a co-reactant, etchant, by-product or radical that it may meet. Such reactions run where doses overlap, and are only analogues of those on a surface. The reaction was listed by rule, so the same pair may react faster in another way, and its molecules may never have been made. Each is taken as a monomer, though some, such as BH3 and many of Al's, dimerise. Formulas show which atoms are joined, and no multiple bonds.", "method": {"program": "PySCF 2.15.1, in Gaussian basis sets with density fitting. Elements beyond Kr have scalar-relativistic core potentials, and lighter ones no relativity.", "search": "The learned potential OrbMol-v2 searched each molecule's shapes, conformers and spins. It sought the path from random guesses with the bonds half made, and by drawing the free molecules together, and followed each saddle down on both sides. Isomers of one complex are taken to interconvert freely.", "structures": "The lowest few forms of each molecule and the lowest path's saddles were relaxed in ωB97X-D3(BJ), in def2-TZVP with def2-SVP on C and H. So were that path's intermediates, and the reactants' complex and the deepest one where the potential binds them by over 34 kJ/mol, in one whole spin. That functional also gave the harmonic vibrations (by finite differences), the dipoles, the Mayer bond orders and the Hirshfeld charges, whose free atoms are spherical, spin-restricted Hartree–Fock ones.", "energies": "Single points on those structures in def2-TZVPD, with no counterpoise correction. ωB97M-V is the main method, and each molecule has the spin that is lowest in it. Open shells are unrestricted, and so is a singlet saddle, pair's complex or molecule with a partly filled d shell, where ωB97X-D3(BJ) finds that lower. Those states were tested for stability only in that functional, from which the others start. The d⁰ molecules of Cr, Ru and Os were tested too, unless a doubt says otherwise, but are taken as open shells only where all four functionals prefer that by 8 kJ/mol or more, since exact exchange favours it. Other singlet molecules are restricted and untested. r²SCAN has no exact exchange, and usually puts barriers too low. Spin–orbit coupling is left out, but for the levels of free O, OH and halogen atoms, which are from separate first-order PBE0 runs in our DFT code.", "CCSD(T)": "On restricted Hartree–Fock orbitals with a frozen core, in def2-TZVPP, plus MP2's change on going to def2-QZVPP. It isn't extrapolated to a complete basis. Transition metals' outer s and p shells, and the d shells of Ga to Br and In to I, are correlated in these valence bases with no counterpoise correction, which overbinds their saddles and complexes (by up to 26 kJ/mol, or 39%, in a few tests in MP2).", "thermal_terms": "Ideal gases at 1 bar, of rigid rotors with unscaled harmonic vibrations, each in one conformer. The entropy of modes under about 100 cm⁻¹ is damped by Grimme's formula. All the methods share these terms.", "rates": "Transition-state theory from the free reactants over each saddle, with Eckart's tunnelling. That is in series with their meeting, as hard spheres 5 Å across, and with the products' parting, by detailed balance with such a meeting (or for a single product, with its falling apart at kT/h). They're forward rates, in the limit of high pressure, with any complex in a steady state. An error of 10 kJ/mol changes one eightfold at 300 °C. The shared entropies' error can be tenfold too, and isn't in the spread."}, "known_errors": ["Against measurements on small molecules, ωB97M-V missed three of our five marks. Its reaction enthalpies are off by 7 kJ/mol on average (8%) in 27 cases with no transition metal, which passed, and by 20 (24%) in 14 with one, which missed. Its 16 rates of abstraction are off threefold on average, which passed. Its 12 other rates are off twentyfold, and their changes between like cases by 106%, which missed. The worst are its only two of transition metals: Ti(NMe2)4 with NH3 is ten million times too slow, for no known reason, and Fe(CO)4 with H2, which changes spin, 20,000 times too fast. Its 20 activation energies are off by 7 kJ/mol (42%), which missed. In that order CCSD(T), which lacks that Ti case, is off by 6%, 16%, elevenfold, eightfold and 21%. Four more cases have no calculated rate. Nearly all the rates are of silanes and germanes, and none is of Mo, W, Ru, Rh or Ir, nor of an exchange between centres, a silylation, an addition to an oxo or a transfer of O.", "In 47 random cases with a rate, most of them small, a separate search from other random starts gave one over ten times higher in 1 (2%), by 300,000 times, and over ten times lower in 2.", "DFT refines only the potential's lowest saddle for a stage, unless that fails. "], "molecules": {"WOF4": {"spin": "singlet", "reacting_bonds": ["W–F 1.85 Å, order 1.02"], "charges_e": ["W +1.01"], "dipole_D": 0.39, "symmetry_number": 4}, "SiCl3": {"spin": "doublet", "dipole_D": 0.59, "symmetry_number": 3}, "WOF3": {"spin": "doublet", "charges_e": ["W +0.91"], "dipole_D": 0.62, "symmetry_number": 1}, "SiCl3F": {"spin": "singlet", "reacting_bonds": ["Si–F 1.58 Å, order 1.18"], "charges_e": ["Si +0.42"], "dipole_D": 0.54, "symmetry_number": 3}}, "reaction_enthalpy_at_298_K_kJ_mol": {"ωB97M-V": -118.4, "PW6B95-D3(BJ)": -99.7, "PBE0-D3(BJ)": -92.2, "r²SCAN-D4": -72.5, "CCSD(T)": -108.2, "range": "45.9 kJ/mol, 47% of their mean size", "signs": "agree"}, "of_which_zero_point_kJ_mol": -0.5, "reaction_entropy_at_298_K_J_mol_K": 21.4, "ωB97M-V_reaction_free_energy_at_1_bar_kJ_mol": {"100 °C": -126.2, "200 °C": -128.0, "300 °C": -129.6, "400 °C": -131.2}, "paths": [{"whole_spin": "doublet", "tries": 336, "path": "The lowest found. A lower one may exist.", "stages": [{"saddle_between": "the reactants' complex and the products' complex, by descents in DFT", "imaginary_mode_cm-1": "766i", "enthalpy_over_the_free_reactants_at_298_K_kJ_mol": {"ωB97M-V": 24.2, "PW6B95-D3(BJ)": 11.4, "PBE0-D3(BJ)": 23.0, "r²SCAN-D4": 13.9, "range": "12.8 kJ/mol, 71% of their mean size", "signs": "agree"}, "of_which_zero_point_kJ_mol": -0.1, "entropy_at_298_K_J_mol_K": -164.3, "parting": ["W–F 1.92 Å, order 0.75"], "forming": ["Si–F 2.29 Å, order 0.23"], "other_bonds_between_the_two": ["W–Si 3.24 Å, order 0.20", "W–Cl 3.01 Å, order 0.18", "F–Si 2.30 Å, order 0.22"], "charge_on_the_first_reactants_atoms_e": -0.14, "spin_on_them": 0.45, "structure_Å": "W 0.00 0.00 0.00; F 0.68 -0.81 1.60; F 0.08 0.26 -1.84; F -0.44 -1.84 -0.30; F 1.26 1.36 0.17; O -1.45 0.67 0.49; Cl 0.88 -4.62 -0.09; Si 1.31 -2.85 0.80; Cl 2.40 -3.22 2.47; Cl 2.43 -1.70 -0.50"}], "lowest_complexes_found": [{"what": "the products' complex", "enthalpy_over_the_free_reactants_at_298_K_kJ_mol": {"ωB97M-V": -153.4, "PW6B95-D3(BJ)": -133.5, "PBE0-D3(BJ)": -119.5, "r²SCAN-D4": -95.7, "range": "57.7 kJ/mol, 46% of their mean size", "signs": "agree"}, "entropy_at_298_K_J_mol_K": -142.7, "parting": ["W–F 2.29 Å, order 0.18"], "forming": ["Si–F 1.63 Å, order 0.93"], "charge_on_the_first_reactants_atoms_e": -0.31, "spin_on_them": 1.0}, {"what": "the reactants' complex", "enthalpy_over_the_free_reactants_at_298_K_kJ_mol": {"ωB97M-V": -24.4, "PW6B95-D3(BJ)": -24.7, "PBE0-D3(BJ)": -20.4, "r²SCAN-D4": -22.7, "range": "4.3 kJ/mol, 19% of their mean size", "signs": "agree"}, "entropy_at_298_K_J_mol_K": -149.2, "parting": ["W–F 1.87 Å, order 0.93"], "forming": ["Si–F 2.92 Å, order 0.03"], "other_bonds_between_the_two": ["W–Cl 2.91 Å, order 0.21"], "charge_on_the_first_reactants_atoms_e": -0.13, "spin_on_them": 0.02}]}], "rates": {"°C": [100, 200, 300, 400], "log10_rate_constant_cm3_per_molecule_and_s": {"ωB97M-V": [-18.3, -17.6, -17.1, -16.7], "PW6B95-D3(BJ)": [-16.6, -16.2, -15.9, -15.7], "PBE0-D3(BJ)": [-18.2, -17.5, -17.0, -16.6], "r²SCAN-D4": [-16.9, -16.5, -16.2, -15.9], "range": [1.7, 1.4, 1.2, 1.0]}, "ωB97M-V_log10_chance_per_collision": [-8.7, -8.0, -7.6, -7.2], "ωB97M-V_limited_at_300_°C_by": "a saddle", "ωB97M-V_tunnelling_factor_at_the_highest_saddle": [1.5, 1.3, 1.2, 1.1]}, "doubts": ["An open 5d shell has strong spin–orbit coupling, which is left out, and can move these energies by tens of kJ/mol."], "run_times": ["search over shapes, conformers and spins, with the learned potential OrbMol-v2, 4 runs (4 to 6 atoms): 13 to 24 s each on 4 vCPUs (AMD EPYC, Intel Xeon).", "ωB97X-D3(BJ) relaxations and vibrations, and single points in four functionals, in PySCF, 2 runs (5 to 6 atoms): 98 to 185 s each on 8 vCPUs (AMD EPYC).", "ωB97X-D3(BJ) relaxations and vibrations, and single points in four functionals, in PySCF (4 atoms): 217 s on 4 vCPUs (AMD EPYC).", "ωB97X-D3(BJ) relaxations and vibrations, and single points in four functionals, in PySCF (5 atoms): 508 s on 16 vCPUs (AMD EPYC).", "search for a reaction's path, with the learned potential OrbMol-v2, 2 runs (10 atoms): 364 to 508 s each on 16 vCPUs (AMD EPYC).", "ωB97X-D3(BJ) saddle search and vibrations, and single points in four functionals, in PySCF (10 atoms): 5,973 s on 16 vCPUs (AMD EPYC).", "ωB97X-D3(BJ) relaxation of a complex, its vibrations, and single points in four functionals, in PySCF, 2 runs (10 atoms): 1,419 to 1,856 s each on 16 vCPUs (AMD EPYC).", "CCSD(T) in a triple-zeta basis, and MP2 in that and a quadruple-zeta one, in PySCF, 4 runs (4 to 6 atoms): 212 to 1,040 s each on 8 vCPUs (AMD EPYC)."]}